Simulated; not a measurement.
{"material": "P-4m2 AlInAs₂(100) [zincblende (110)] on P-42₁m BaS₃(001)", "family": "junctions of semiconductors and insulators", "design": {"substrate": "BaS3", "film": "AlInAs2", "fit": 1}, "method": "One abrupt interface between two stoichiometric slabs in vacuum, at 0 K, with the film strained to the substrate. Indices are on the axes of each space group's standard setting. Each crystal was relaxed beforehand in r²SCAN+rVV10 in VASP. The learned potential PET-MAD ranked its faces and endings, and with D3 chose the arrangement, and but for magnetic metals and some other magnets set the film's thinning and inner displacements and each slab's far face, which DFT holds as they are. r²SCAN+rVV10 in our DFT code (PAW, 480 eV, dipole correction) relaxed up to 6 Å on each side of the interface, and the same atoms of each slab alone, for up to three pairs of endings. The values are those of the pair with the highest work of separation less the cost of its two cuts, which is the potential's less what the bare slabs gain in DFT. Band edges are those of the unstrained bulk crystals in HSE06, plus any spin–orbit shift from r²SCAN in VASP, lined up by the atoms' potentials in each slab's middle, and followed to the interface along any field there.", "check_against_measurements": {"summary": "The valence offsets were compared with published measurements on 103 pairs, whatever face was measured, and the conduction offsets on 40, many of them derived from measured gaps. They were 0.91 and 0.93 eV off (root mean square). Half of the valence offsets were within 0.38 eV, but 19 missed by over 1 eV, and the worst by 3.9 eV. Sorted afterwards, those with a face that is said to be made neutral by a partly filled plane, or with a warning of a field, did no better than predicting no change, and those with a gap of over 6 eV were about 1.2 eV off. The work and the dipole are unchecked. About a fifth of the library was added after this comparison: most of its magnets, ordered alloys and semimetals, every crystal of over 24 atoms, and those with Pr, Nd or a noble gas.", "properties": {"valence offset": {"bar": "missed, with a mean error in a change of 0.92 eV, against a bar of 0.35 and 1.76 for predicting no change", "least_change_taken_as_resolved": "0.95 eV"}, "conduction offset": {"bar": "missed, with a mean error in a change of 0.70 eV, against a bar of 0.35 and 1.42 for predicting no change", "least_change_taken_as_resolved": "0.95 eV"}}}, "warnings": ["Under this face, AlInAs₂'s ordered cell has planes with unlike shares of In and Al, where a random alloy's are alike. So its bare levels and the values belong to this ordering and ending, and needn't be the alloy's.", "AlInAs₂ is a small ordered cell, which stands for a crystal whose mixed atoms are usually disordered. Its gap and band edges may differ from a random one's by a few tenths of an eV.", "Nothing tests how far the two crystals would react in time, or whether this interface could be grown. Other faces, endings or oxygen contents can give very different values."], "caution": "Some of these results are doubtful; see the notes after them.", "substrate": {"formula": "BaS3", "space_group": "P-42_1m", "lattice_lengths_A": [6.869, 6.869, 4.164], "face": "(001)", "cells_in_the_ending": 1, "outer_planes_before_relaxing": "S₂, S at 1.1 Å, Ba₂ at 2.0 Å, S at 2.9 Å (the cut goes through a plane of S₄, and leaves it partly filled, with S₂)", "on_the_relaxed_bare_face": "each element's outermost atom lies at a depth of 0.0 Å for S and 1.8 Å for Ba", "hse06_gap_eV": 2.45, "r2scan_rvv10_gap_without_spin_orbit_coupling_eV": 1.77, "spin_orbit_coupling_included": true, "bare_ionisation_energy_eV": 6.48, "bare_electron_affinity_eV": 4.02}, "film": {"formula": "AlInAs2", "space_group": "P-4m2", "lattice_lengths_A": [4.14, 4.14, 5.898], "face": "(100)", "cells_in_the_ending": 1, "outer_planes_before_relaxing": "AlAs, InAs at 2.1 Å", "on_the_relaxed_bare_face": "each element's outermost atom lies at a depth of 0.0 Å for As, 0.8 Å for Al and 2.3 Å for In", "note": "The lattice lengths are the unstrained crystal's, and the bare levels the strained film's.", "hse06_gap_eV": 1.4, "r2scan_rvv10_gap_without_spin_orbit_coupling_eV": 1.22, "spin_orbit_coupling_included": true, "bare_ionisation_energy_eV": 5.38, "bare_electron_affinity_eV": 3.98}, "fit": "6 cells of AlInAs₂(100) on 3 of BaS₃(001), with [011] along [100], in 141.5 Å² and 264 atoms; the film is strained by +1.4% and −4.7% in the plane and +1.6% along its normal", "values": {"valence_offset_eV": 1.42, "conduction_offset_eV": 0.36, "work_of_separation_J_per_m2": 0.85, "shortest_distance_across_A": 2.19, "interface_dipole_eV": 0.32, "alignment": "staggered (type II), with the lower conduction edge in BaS₃ and the higher valence edge in AlInAs₂"}, "standard_errors": {}, "definitions": {"valence_offset_eV": "The film's valence edge less the substrate's.", "conduction_offset_eV": "The film's conduction edge less the substrate's.", "work_of_separation_J_per_m2": "The energy to part the interface into two relaxed slabs, with the film still strained.", "shortest_distance_across_A": "The shortest distance between an atom of the substrate and one of the film.", "interface_dipole_eV": "How far joining raises the film's levels against the substrate's, from where a common vacuum level puts them."}, "search": ["the learned potential PET-MAD, with D3's dispersion, relaxed 32 placings of 2 pairs of endings, and has a work of separation of 0.86 J/m² for this one", "BaS₃ ends, before relaxing and in one cell of its face, in S₂, S at 1.1 Å, Ba₂ at 2.0 Å, S at 2.9 Å (the cut goes through a plane of S₄, and leaves it partly filled, with S₂)", "AlInAs₂ ends, before relaxing and in one cell of its face, in AlAs, InAs at 2.1 Å", "AlInAs₂'s indices are on its ordered cell's axes, and its (100) is the (110) face of its parent zincblende"], "other_endings": ["in the same DFT with AlInAs₂ ending in InAs, AlAs at 2.1 Å, which ranks 0.35 J/m² behind: valence offset +1.31 eV, conduction offset +0.26 eV, dipole +0.08 eV and work of separation 0.49 J/m², with a bare ionisation energy of 5.25 eV for AlInAs₂ and In–S nearest across (its joined cell's furthest atom, of S, moved 2.69 Å; less sure, for a rearranged joined cell)"], "bonding": "shortest distance across 2.19 Å (Al–S, the film's atom first); contacts within 1.17 times their covalent radii and 0.7 Å of both atoms' shortest: Al–S 4.2 per nm² at 2.19–2.41 Å, As–S 0.7 per nm² at 2.31 Å, As–Ba 4.9 per nm² at 3.25–3.68 Å", "structure": {"cell_A": [[6.869, 0.0, 0.0], [0.0, 20.607, 0.0], [0.0, 0.0, 60.48]], "symbols": "S S S Ba Ba S S S S S S Ba Ba S S S S S S Ba Ba S S S S S S Ba Ba S S S S S S Ba Ba S S S S S S Ba Ba S S S S S S Ba Ba S S S S S S Ba Ba S S S S S S Ba Ba S S S S S S Ba Ba S S S S S S Ba Ba S S S S S S Ba Ba S S S S S S Ba Ba S S S S S S Ba Ba S S S S S S Ba Ba S S S In As Al As In As Al As In As Al As In As Al As In As Al As In As Al As In As Al As In As Al As In As Al As In As Al As In As Al As In As Al As In As Al As In As Al As In As Al As In As Al As In As Al As In As Al As In As Al As In As Al As In As Al As In As Al As In As Al As In As Al As In As Al As In As Al As In As Al As In As Al As In As Al As In As Al As In As Al As In As Al As In As Al As In As Al As In As Al As In As Al As", "substrate_atoms": 120, "positions_from_the_learned_potential_A": [[1.2, 4.65, 7.62], [5.65, 2.23, 7.61], [6.86, 3.44, 8.79], [6.86, 0.01, 9.48], [3.43, 3.44, 9.47], [3.44, 0.0, 10.34], [2.2, 1.24, 11.45], [4.67, 5.63, 11.44], [1.24, 4.68, 11.71], [5.62, 2.19, 11.71], [6.87, 3.43, 12.82], [0.0, 0.0, 13.68], [3.43, 3.43, 13.68], [3.43, 0.0, 14.55], [2.2, 1.23, 15.67], [4.67, 5.64, 15.67], [1.23, 4.67, 15.86], [5.64, 2.2, 15.86], [0.0, 3.43, 16.98], [0.0, 0.0, 17.85], [3.43, 3.43, 17.85], [3.43, 0.0, 18.71], [2.2, 1.23, 19.83], [4.67, 5.64, 19.83], [1.23, 4.67, 20.03], [5.64, 2.2, 20.03], [0.0, 3.43, 21.15], [0.0, 0.0, 22.01], [3.43, 3.43, 22.01], [3.53, 20.56, 22.9], [2.34, 1.23, 24.05], [4.58, 5.84, 24.15], [1.27, 4.69, 24.29], [5.73, 2.14, 24.27], [0.09, 3.38, 25.38], [0.34, 0.04, 26.26], [3.66, 3.53, 26.18], [3.95, 20.23, 26.91], [3.07, 1.17, 28.02], [5.81, 4.84, 28.29], [1.2, 11.52, 7.62], [5.65, 9.1, 7.61], [6.86, 10.31, 8.79], [6.86, 6.88, 9.48], [3.43, 10.31, 9.47], [3.44, 6.87, 10.34], [2.2, 8.11, 11.45], [4.67, 12.5, 11.44], [1.24, 11.54, 11.71], [5.62, 9.06, 11.71], [6.87, 10.3, 12.82], [0.0, 6.87, 13.68], [3.43, 10.3, 13.68], [3.43, 6.87, 14.55], [2.2, 8.1, 15.67], [4.67, 12.51, 15.67], [1.23, 11.53, 15.86], [5.64, 9.07, 15.86], [0.0, 10.3, 16.98], [0.0, 6.87, 17.85], [3.43, 10.3, 17.85], [3.43, 6.87, 18.71], [2.2, 8.1, 19.83], [4.67, 12.51, 19.83], [1.23, 11.53, 20.03], [5.64, 9.07, 20.03], [0.0, 10.3, 21.15], [0.0, 6.87, 22.01], [3.43, 10.3, 22.01], [3.36, 6.93, 22.63], [2.16, 8.09, 23.81], [4.58, 12.45, 23.94], [1.23, 11.58, 24.31], [5.73, 9.03, 24.19], [0.01, 10.31, 25.36], [0.27, 7.09, 26.45], [3.4, 9.87, 26.12], [3.99, 6.57, 25.94], [5.43, 8.88, 28.11], [3.34, 12.3, 28.19], [1.2, 18.39, 7.62], [5.65, 15.97, 7.61], [6.86, 17.18, 8.79], [6.86, 13.75, 9.48], [3.43, 17.18, 9.47], [3.44, 13.74, 10.34], [2.2, 14.98, 11.45], [4.67, 19.36, 11.44], [1.24, 18.41, 11.71], [5.62, 15.93, 11.71], [6.87, 17.17, 12.82], [0.0, 13.74, 13.68], [3.43, 17.17, 13.68], [3.43, 13.74, 14.55], [2.2, 14.97, 15.67], [4.67, 19.38, 15.67], [1.23, 18.4, 15.86], [5.64, 15.94, 15.86], [0.0, 17.17, 16.98], [0.0, 13.74, 17.85], [3.43, 17.17, 17.85], [3.43, 13.74, 18.71], [2.2, 14.97, 19.83], [4.67, 19.38, 19.83], [1.23, 18.4, 20.03], [5.64, 15.94, 20.03], [0.0, 17.17, 21.15], [0.0, 13.74, 22.01], [3.43, 17.17, 22.01], [3.42, 13.76, 22.8], [2.19, 14.99, 23.92], [4.76, 19.29, 23.99], [1.29, 18.41, 24.19], [5.66, 15.91, 24.42], [0.08, 17.23, 25.38], [5.95, 13.41, 26.51], [3.23, 16.97, 26.29], [2.2, 13.6, 27.04], [1.3, 15.16, 28.1], [5.23, 18.99, 27.99], [5.18, 10.76, 52.21], [2.89, 11.71, 52.87], [2.06, 11.07, 50.64], [6.7, 12.03, 50.56], [5.53, 11.01, 48.45], [3.07, 11.82, 48.49], [2.07, 11.06, 46.37], [6.72, 12.02, 46.38], [5.53, 11.03, 44.27], [3.09, 11.84, 44.27], [2.07, 11.06, 42.17], [6.72, 12.02, 42.17], [5.53, 11.03, 40.07], [3.09, 11.84, 40.07], [2.07, 11.06, 37.97], [6.72, 12.02, 37.97], [5.53, 11.03, 35.86], [3.09, 11.84, 35.86], [2.07, 11.04, 33.78], [6.7, 11.98, 33.74], [5.54, 11.04, 31.55], [3.1, 11.88, 31.74], [1.95, 11.11, 29.73], [6.63, 12.07, 29.42], [0.6, 7.32, 52.21], [5.18, 8.27, 52.87], [4.35, 7.64, 50.64], [2.12, 8.59, 50.56], [0.95, 7.57, 48.45], [5.36, 8.39, 48.49], [4.36, 7.62, 46.37], [2.14, 8.58, 46.38], [0.95, 7.59, 44.27], [5.38, 8.41, 44.27], [4.36, 7.62, 42.17], [2.14, 8.58, 42.17], [0.95, 7.59, 40.07], [5.38, 8.41, 40.07], [4.36, 7.62, 37.97], [2.14, 8.58, 37.97], [0.95, 7.59, 35.86], [5.38, 8.41, 35.86], [4.32, 7.63, 33.78], [2.07, 8.55, 33.68], [0.89, 7.74, 31.41], [5.3, 8.43, 31.73], [4.18, 7.9, 29.62], [1.93, 8.69, 29.21], [5.18, 0.46, 52.21], [2.89, 1.4, 52.87], [2.06, 0.77, 50.64], [6.7, 1.72, 50.56], [5.53, 0.7, 48.45], [3.07, 1.52, 48.49], [2.07, 0.75, 46.37], [6.72, 1.72, 46.38], [5.53, 0.72, 44.27], [3.09, 1.54, 44.27], [2.07, 0.75, 42.17], [6.72, 1.72, 42.17], [5.53, 0.72, 40.07], [3.09, 1.54, 40.07], [2.07, 0.75, 37.97], [6.72, 1.72, 37.97], [5.53, 0.72, 35.86], [3.09, 1.54, 35.86], [2.07, 0.74, 33.8], [6.71, 1.71, 33.75], [5.54, 0.68, 31.64], [3.1, 1.52, 31.73], [1.94, 0.39, 29.87], [6.65, 1.42, 29.38], [2.89, 3.89, 52.21], [0.6, 4.84, 52.87], [6.64, 4.2, 50.64], [4.41, 5.16, 50.56], [3.24, 4.14, 48.45], [0.78, 4.95, 48.49], [6.65, 4.19, 46.37], [4.43, 5.15, 46.38], [3.24, 4.16, 44.27], [0.8, 4.97, 44.27], [6.65, 4.19, 42.17], [4.43, 5.15, 42.17], [3.24, 4.16, 40.07], [0.8, 4.97, 40.07], [6.65, 4.19, 37.97], [4.43, 5.15, 37.97], [3.24, 4.16, 35.86], [0.8, 4.97, 35.86], [6.65, 4.18, 33.78], [4.42, 5.13, 33.73], [3.29, 4.16, 31.55], [0.81, 5.04, 31.71], [6.8, 3.72, 29.92], [3.78, 5.41, 29.24], [0.6, 17.63, 52.21], [5.18, 18.58, 52.87], [4.35, 17.94, 50.64], [2.12, 18.89, 50.56], [0.95, 17.87, 48.45], [5.36, 18.69, 48.49], [4.36, 17.93, 46.37], [2.14, 18.89, 46.38], [0.95, 17.9, 44.27], [5.38, 18.71, 44.27], [4.36, 17.93, 42.17], [2.14, 18.89, 42.17], [0.95, 17.9, 40.07], [5.38, 18.71, 40.07], [4.36, 17.93, 37.97], [2.14, 18.89, 37.97], [0.95, 17.9, 35.86], [5.38, 18.71, 35.86], [4.33, 17.88, 33.82], [2.11, 18.88, 33.75], [0.93, 17.86, 31.62], [5.36, 18.7, 31.79], [4.2, 17.89, 29.8], [1.91, 18.61, 29.34], [2.89, 14.19, 52.21], [0.6, 15.14, 52.87], [6.64, 14.5, 50.64], [4.41, 15.46, 50.56], [3.24, 14.44, 48.45], [0.78, 15.26, 48.49], [6.65, 14.49, 46.37], [4.43, 15.45, 46.38], [3.24, 14.46, 44.27], [0.8, 15.28, 44.27], [6.65, 14.49, 42.17], [4.43, 15.45, 42.17], [3.24, 14.46, 40.07], [0.8, 15.28, 40.07], [6.65, 14.49, 37.97], [4.43, 15.45, 37.97], [3.24, 14.46, 35.86], [0.8, 15.28, 35.86], [6.67, 14.44, 33.81], [4.44, 15.41, 33.73], [3.41, 14.49, 31.46], [0.96, 15.28, 31.86], [6.76, 14.46, 29.88], [4.61, 15.51, 29.3]], "relaxed_positions_A": [[1.2, 4.65, 7.62], [5.65, 2.23, 7.61], [6.86, 3.44, 8.79], [6.86, 0.01, 9.48], [3.43, 3.44, 9.47], [3.44, 0.0, 10.34], [2.2, 1.24, 11.45], [4.67, 5.63, 11.44], [1.24, 4.68, 11.71], [5.62, 2.19, 11.71], [6.87, 3.43, 12.82], [0.0, 0.0, 13.68], [3.43, 3.43, 13.68], [3.43, 0.0, 14.55], [2.2, 1.23, 15.67], [4.67, 5.64, 15.67], [1.23, 4.67, 15.86], [5.64, 2.2, 15.86], [0.0, 3.43, 16.98], [0.0, 0.0, 17.85], [3.43, 3.43, 17.85], [3.43, 0.0, 18.71], [2.2, 1.23, 19.83], [4.67, 5.64, 19.83], [1.23, 4.67, 20.03], [5.64, 2.2, 20.03], [0.0, 3.43, 21.15], [0.0, 0.0, 22.01], [3.43, 3.43, 22.01], [3.53, 20.57, 22.87], [2.34, 1.24, 24.03], [4.59, 5.81, 24.11], [1.3, 4.68, 24.25], [5.74, 2.14, 24.24], [0.11, 3.39, 25.35], [0.36, 0.03, 26.27], [3.7, 3.52, 26.2], [3.92, 20.25, 26.9], [3.07, 1.18, 28.03], [5.8, 4.86, 28.27], [1.2, 11.52, 7.62], [5.65, 9.1, 7.61], [6.86, 10.31, 8.79], [6.86, 6.88, 9.48], [3.43, 10.31, 9.47], [3.44, 6.87, 10.34], [2.2, 8.11, 11.45], [4.67, 12.5, 11.44], [1.24, 11.54, 11.71], [5.62, 9.06, 11.71], [6.87, 10.3, 12.82], [0.0, 6.87, 13.68], [3.43, 10.3, 13.68], [3.43, 6.87, 14.55], [2.2, 8.1, 15.67], [4.67, 12.51, 15.67], [1.23, 11.53, 15.86], [5.64, 9.07, 15.86], [0.0, 10.3, 16.98], [0.0, 6.87, 17.85], [3.43, 10.3, 17.85], [3.43, 6.87, 18.71], [2.2, 8.1, 19.83], [4.67, 12.51, 19.83], [1.23, 11.53, 20.03], [5.64, 9.07, 20.03], [0.0, 10.3, 21.15], [0.0, 6.87, 22.01], [3.43, 10.3, 22.01], [3.31, 6.95, 22.61], [2.15, 8.1, 23.81], [4.58, 12.46, 23.93], [1.23, 11.56, 24.26], [5.71, 9.03, 24.16], [0.0, 10.3, 25.33], [0.3, 7.08, 26.47], [3.41, 9.9, 26.16], [4.04, 6.55, 25.9], [5.45, 8.88, 28.07], [3.38, 12.33, 28.19], [1.2, 18.39, 7.62], [5.65, 15.97, 7.61], [6.86, 17.18, 8.79], [6.86, 13.75, 9.48], [3.43, 17.18, 9.47], [3.44, 13.74, 10.34], [2.2, 14.98, 11.45], [4.67, 19.36, 11.44], [1.24, 18.41, 11.71], [5.62, 15.93, 11.71], [6.87, 17.17, 12.82], [0.0, 13.74, 13.68], [3.43, 17.17, 13.68], [3.43, 13.74, 14.55], [2.2, 14.97, 15.67], [4.67, 19.38, 15.67], [1.23, 18.4, 15.86], [5.64, 15.94, 15.86], [0.0, 17.17, 16.98], [0.0, 13.74, 17.85], [3.43, 17.17, 17.85], [3.43, 13.74, 18.71], [2.2, 14.97, 19.83], [4.67, 19.38, 19.83], [1.23, 18.4, 20.03], [5.64, 15.94, 20.03], [0.0, 17.17, 21.15], [0.0, 13.74, 22.01], [3.43, 17.17, 22.01], [3.4, 13.75, 22.79], [2.17, 14.98, 23.9], [4.76, 19.31, 23.96], [1.28, 18.42, 24.16], [5.64, 15.92, 24.36], [0.07, 17.22, 25.34], [5.95, 13.45, 26.52], [3.22, 16.98, 26.3], [2.2, 13.59, 27.03], [1.31, 15.17, 28.08], [5.22, 19.03, 27.98], [5.18, 10.76, 52.2], [2.89, 11.71, 52.86], [2.07, 11.07, 50.64], [6.7, 12.02, 50.56], [5.53, 11.0, 48.44], [3.08, 11.82, 48.48], [2.08, 11.06, 46.37], [6.72, 12.02, 46.37], [5.54, 11.03, 44.27], [3.09, 11.84, 44.26], [2.08, 11.06, 42.16], [6.72, 12.02, 42.16], [5.54, 11.03, 40.06], [3.09, 11.84, 40.06], [2.08, 11.06, 37.96], [6.72, 12.02, 37.96], [5.54, 11.03, 35.86], [3.09, 11.84, 35.86], [2.08, 11.05, 33.77], [6.7, 11.97, 33.72], [5.56, 11.04, 31.53], [3.12, 11.89, 31.71], [1.95, 11.11, 29.71], [6.63, 12.05, 29.37], [0.6, 7.32, 52.2], [5.18, 8.27, 52.86], [4.36, 7.63, 50.64], [2.13, 8.59, 50.56], [0.95, 7.57, 48.44], [5.36, 8.39, 48.48], [4.37, 7.62, 46.37], [2.14, 8.58, 46.37], [0.96, 7.59, 44.27], [5.38, 8.41, 44.26], [4.37, 7.62, 42.16], [2.14, 8.58, 42.16], [0.96, 7.59, 40.06], [5.38, 8.41, 40.06], [4.37, 7.62, 37.96], [2.14, 8.58, 37.96], [0.96, 7.59, 35.86], [5.38, 8.41, 35.86], [4.33, 7.63, 33.77], [2.08, 8.55, 33.67], [0.9, 7.74, 31.4], [5.3, 8.43, 31.69], [4.18, 7.91, 29.57], [1.93, 8.69, 29.17], [5.18, 0.45, 52.2], [2.89, 1.4, 52.86], [2.07, 0.77, 50.64], [6.7, 1.72, 50.56], [5.53, 0.7, 48.44], [3.08, 1.52, 48.48], [2.08, 0.75, 46.37], [6.72, 1.71, 46.37], [5.54, 0.72, 44.27], [3.09, 1.54, 44.26], [2.08, 0.75, 42.16], [6.72, 1.71, 42.16], [5.54, 0.72, 40.06], [3.09, 1.54, 40.06], [2.08, 0.75, 37.96], [6.72, 1.71, 37.96], [5.54, 0.72, 35.86], [3.09, 1.54, 35.86], [2.08, 0.73, 33.79], [6.71, 1.71, 33.73], [5.54, 0.69, 31.63], [3.09, 1.52, 31.71], [1.91, 0.39, 29.88], [6.63, 1.44, 29.35], [2.89, 3.89, 52.2], [0.6, 4.84, 52.86], [6.65, 4.2, 50.64], [4.42, 5.16, 50.56], [3.24, 4.14, 48.44], [0.79, 4.95, 48.48], [6.66, 4.19, 46.37], [4.43, 5.15, 46.37], [3.25, 4.16, 44.27], [0.8, 4.97, 44.26], [6.66, 4.19, 42.16], [4.43, 5.15, 42.16], [3.25, 4.16, 40.06], [0.8, 4.97, 40.06], [6.66, 4.19, 37.96], [4.43, 5.15, 37.96], [3.25, 4.16, 35.86], [0.8, 4.97, 35.86], [6.66, 4.18, 33.78], [4.42, 5.13, 33.72], [3.29, 4.16, 31.55], [0.82, 5.05, 31.7], [6.79, 3.74, 29.92], [3.76, 5.41, 29.22], [0.6, 17.63, 52.2], [5.18, 18.57, 52.86], [4.36, 17.94, 50.64], [2.13, 18.89, 50.56], [0.95, 17.87, 48.44], [5.36, 18.69, 48.48], [4.37, 17.92, 46.37], [2.14, 18.89, 46.37], [0.96, 17.9, 44.27], [5.38, 18.71, 44.26], [4.37, 17.92, 42.16], [2.14, 18.89, 42.16], [0.96, 17.9, 40.06], [5.38, 18.71, 40.06], [4.37, 17.92, 37.96], [2.14, 18.89, 37.96], [0.96, 17.9, 35.86], [5.38, 18.71, 35.86], [4.33, 17.88, 33.81], [2.1, 18.87, 33.72], [0.91, 17.85, 31.6], [5.34, 18.7, 31.76], [4.18, 17.89, 29.79], [1.88, 18.61, 29.31], [2.89, 14.19, 52.2], [0.6, 15.14, 52.86], [6.65, 14.5, 50.64], [4.42, 15.46, 50.56], [3.24, 14.44, 48.44], [0.79, 15.26, 48.48], [6.66, 14.49, 46.37], [4.43, 15.45, 46.37], [3.25, 14.46, 44.27], [0.8, 15.28, 44.26], [6.66, 14.49, 42.16], [4.43, 15.45, 42.16], [3.25, 14.46, 40.06], [0.8, 15.28, 40.06], [6.66, 14.49, 37.96], [4.43, 15.45, 37.96], [3.25, 14.46, 35.86], [0.8, 15.28, 35.86], [6.68, 14.44, 33.81], [4.45, 15.41, 33.71], [3.42, 14.51, 31.43], [0.96, 15.27, 31.83], [6.75, 14.45, 29.86], [4.61, 15.51, 29.25]], "largest_force_eV_per_A": 0.038}, "notes_on_the_results": {"warnings": ["BaS₃'s bare levels, and so the dipole, are those of its partly filled plane, and may be far from a real surface's. So may the line-up, where the crystals hardly bond.", "The joined cell has rearranged, moving an atom of S in BaS₃ by 3.3 Å, and another search could end elsewhere.", "The crystals have begun to react or mix, and the values include that. These atoms have lost at least half of their shortest bonds to their own crystal, and are bonded to the other: 2 S of BaS₃ (from S to Al)."]}, "run_times": ["structure search with the learned potential PET-MAD and D3 (264 atoms): 518 s on 16 vCPUs (Intel Xeon).", "r²SCAN+rVV10 potentials and edges of a bulk crystal in our DFT code, 2 runs (4 to 8 atoms): 4 to 10 s each on 16 vCPUs (AMD EPYC, Intel Xeon).", "HSE06 band edges of a bulk crystal in our DFT code, 2 runs (4 to 8 atoms): 7 to 15 s each on 16 vCPUs (AMD EPYC, Intel Xeon).", "r²SCAN+rVV10 relaxation of a slab in our DFT code, 5 runs (120 to 264 atoms): 94 to 2,055 s each on 16 vCPUs (AMD EPYC, Intel Xeon).", "r²SCAN+rVV10 single point of a slab in our DFT code, 2 runs (264 atoms): 429 to 633 s each on 60 vCPUs (AMD EPYC).", "r²SCAN+rVV10 single point of a slab in our DFT code, 3 runs (120 to 144 atoms): 239 to 261 s each on 16 vCPUs (AMD EPYC)."]}